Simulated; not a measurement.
{"subject": "Diffusion of C in place of Si, with one Si vacancy, along the (131) twin boundary of TiSi2 (C54)", "series": ["Vacancies, alone or with a guest, diffusing along the (131) twin boundary of TiSi2 (C54), in which the moving element changes", "Diffusion of C in place of Si, with one Si vacancy, along grain boundaries of TiSi2 (C54), in which the boundary changes"], "method": "Plane-wave PAW r²SCAN, at a cutoff of 390 eV, with no spin–orbit coupling, zero-point energy, tunnelling or entropy. The periodic cell has 144 sites and one defect, 8.3 Å from its images. Its size is fixed, as are the atoms at its second boundary, 13.7 Å away. The perfect crystal's cell has 96 sites, and meshes that are about as dense. A learned potential proposed the defect's forms and the hops between them, some of several atoms at once, within about 4.5 Å of the boundary. An optimiser of ours then relaxed on r²SCAN's forces the forms that might be lowest, and the forms and saddles of the lowest routes, aiming at 0.03 eV/Å, on 5 k-points and with a Gaussian smearing of 0.25 eV. Those runs had no spin. It passed by those of the host's hops that the potential, corrected by the case's DFT results, put about 0.3 eV or more under their route's top. Hops in which atoms pass from site to site in a ring round the cell, or that take an antisite about half its width from the rest of the defect, were left out. Each relaxed hop was traced from end to end, in steps that move no atom by more than about 1 Å, so a short one may have no points but its ends and its top. No frequencies were calculated. Each energy is a single point on 27 k-points, with a search for lower electronic states, extrapolated from a smearing of 0.15 eV. There the program solves a few k-points and interpolates to the rest, and the search's trials take a coarser mesh. The other methods are such single points on r²SCAN's deciding structures, on 27 k-points, scaled to their own volume of TiSi2: PBEsol (390 eV, lengths × 0.996) and RPBE (390 eV, lengths × 1.0114). Lengths, charges and moments are r²SCAN's. A route is a chain of hops that carries C on without end, at least partly along the named direction, and its migration barrier is its highest point over that defect's lowest form. A guest and its vacancy or extra atom travel together, within about half the cell's width, so routes on which they part are left out. Of the host's atoms only Si was sent from site to site, so forms and routes with antisites weren't sought, though any that turned up count. They could raise or lower the barrier. Each migration barrier counts from the lowest state in its own cell, so where the boundary binds the mover it can have a higher one than the crystal and still carry more.", "known_errors": "In random cases without a gap, a second search, twice as hard and on another potential, changed the easiest direction's value by 0.03 eV on average (2% of the mean value), and by over 0.1 eV in 4 of 32, and the other direction's by 0.02 eV on average (1% of the mean value), and by over 0.1 eV in 3 of 32. In tests, mostly of metals' grain boundaries, a new search in a cell of about twice the area changed the easiest direction's value by 0.15 eV on average (8% of the mean value), and by over 0.1 eV in 7 of 12, and the other direction's by 0.13 eV on average (6% of the mean value), and by over 0.1 eV in 3 of 11. One ordered boundary or interface at 0 K isn't a real one, which is more disordered and has many routes. ", "lab_check": "Too few measurements could be compared to pass or fail our migration barriers in conducting compounds. The mean error of r²SCAN was 1.56 eV for 3 loosely measured activation energies of guests in films of TiN (205% of their size, with all of ours too high). Such measurements disagree widely, and a film may have open gaps between its grains.", "clean_boundary": {"method": "r²SCAN", "crystal": "C54", "disorientation_deg": 66.71, "energy_J_m2": 0.543, "excess_volume_A": -0.03, "work_of_separation_J_m2": 3.09, "roomiest_hole_radius_A": 1.89, "roomiest_hole_radius_in_the_bulk_A": 1.74, "repeat_in_coincidence_cells": 1, "found_by": "A search of 1,175 trials on interatomic potentials, ranked by the learned PET-MAD, varied the grains' slide, the boundary's number of atoms and its repeat, at the crystal's composition. r²SCAN relaxed the lowest candidates, and this is the lowest of those that ended soundly, or the simplest that ties with it."}, "in_the_perfect_crystal": [{"defect": "C in place of Si, with one Si vacancy", "searched": {"PET-MAD": {"starts": 48, "forms": 45, "paths": 396}, "r²SCAN": {"forms": 7, "paths": 7, "further_tops_looked_at": 9}}, "forms": [{"form": "A", "C": {"neighbours_A": {"Si": [1.96, 1.96]}, "next_atom_beyond_those_A": 2.42, "Voronoi_volume_A3": 14.1, "from_the_nearest_Si_site_A": 1.58, "Bader_charge_e": -2.24}, "emptiest_Si_site_before_it_was_emptied": {"neighbours_A": {"Si": [2.52, 2.52, 2.67, 2.79, 2.79, 3.19, 3.19, 3.19, 3.19], "Ti": [2.55, 2.55, 2.74, 2.74, 2.78]}, "next_atom_beyond_those_A": 4.18, "Voronoi_volume_A3": 13.9}, "nearest_atom_to_that_site_now_A": 1.58, "C_to_that_A": 1.58, "over_the_lowest_form_eV": {"r²SCAN": 0.0}}, {"form": "B", "C": {"neighbours_A": {"Si": [1.86, 1.92]}, "next_atom_beyond_those_A": 2.28, "Voronoi_volume_A3": 14.1, "from_the_nearest_Si_site_A": 1.55, "Bader_charge_e": -2.35}, "emptiest_Si_site_before_it_was_emptied": {"neighbours_A": {"Si": [2.52, 2.52, 2.67, 2.79, 2.79, 3.19, 3.19, 3.19, 3.19], "Ti": [2.55, 2.55, 2.74, 2.74, 2.78]}, "next_atom_beyond_those_A": 4.18, "Voronoi_volume_A3": 13.9}, "nearest_atom_to_that_site_now_A": 1.9, "C_to_that_A": 1.9, "over_the_lowest_form_eV": {"r²SCAN": 0.84}}, {"form": "C", "C": {"neighbours_A": {"Si": [2.05, 2.15], "Ti": [2.29, 2.32, 2.44, 2.52]}, "next_atom_beyond_those_A": 2.75, "Voronoi_volume_A3": 12.9, "from_the_nearest_Si_site_A": 0.74, "Bader_charge_e": -1.78}, "emptiest_Si_site_before_it_was_emptied": {"neighbours_A": {"Si": [2.52, 2.52, 2.67, 2.79, 2.79, 3.19, 3.19, 3.19, 3.19], "Ti": [2.55, 2.55, 2.74, 2.74, 2.78]}, "next_atom_beyond_those_A": 4.18, "Voronoi_volume_A3": 13.9}, "nearest_atom_to_that_site_now_A": 2.51, "C_to_that_A": 3.15, "over_the_lowest_form_eV": {"r²SCAN": 0.86}}], "main_hops": [{"hop": 1, "between_forms": ["B", "C"], "atoms_that_move_A": [["C", 2.35]], "C_at_the_top": {"neighbours_A": {"Si": [1.95, 2.4], "Ti": [2.19, 2.19, 2.52]}, "next_atom_beyond_those_A": 2.7, "Voronoi_volume_A3": 14.0, "Bader_charge_e": -1.68}, "top_over_its_two_ends_eV": {"r²SCAN": [0.5, 0.47]}, "top_over_the_lowest_form_eV": {"r²SCAN": 1.34}}], "lowest_route_in_any_direction": {"hops_in_a_repeat": 14, "repeat_A": 4.75, "highest_hop": 1, "migration_barrier_eV": {"r²SCAN": 1.34, "PBEsol": 1.22, "RPBE": 1.11}}}], "at_the_boundary": [{"defect": "C in place of Si, with one Si vacancy", "searched": {"PET-MAD": {"starts": 292, "forms": 361, "paths": 943}, "r²SCAN": {"forms": 42, "paths": 33, "further_tops_looked_at": 29}}, "forms": [{"form": "A", "C": {"height_A": 0.55, "neighbours_A": {"Si": [1.82], "Ti": [2.09, 2.17, 2.2, 2.46]}, "next_atom_beyond_those_A": 2.93, "Voronoi_volume_A3": 12.7, "from_the_nearest_Si_site_A": 1.31, "Bader_charge_e": -2.14}, "emptiest_Si_site_before_it_was_emptied": {"height_A": 1.54, "neighbours_A": {"Si": [2.42, 2.61, 2.92, 2.94, 2.96], "Ti": [2.49, 2.51, 2.57, 2.62, 2.69]}, "next_atom_beyond_those_A": 3.13, "Voronoi_volume_A3": 14.0}, "nearest_atom_to_that_site_now_A": 2.19, "C_to_that_A": 2.19, "over_the_lowest_form_eV": {"r²SCAN": 0.0}}, {"form": "B", "C": {"height_A": 0.67, "neighbours_A": {"Si": [1.79, 1.87]}, "next_atom_beyond_those_A": 2.18, "Voronoi_volume_A3": 10.9, "from_the_nearest_Si_site_A": 1.41, "Bader_charge_e": -2.56}, "emptiest_Si_site_before_it_was_emptied": {"height_A": 0.45, "neighbours_A": {"Si": [2.45, 2.54, 2.56, 2.61, 2.94, 2.98], "Ti": [2.57, 2.67, 2.69, 2.73]}, "next_atom_beyond_those_A": 3.15, "Voronoi_volume_A3": 14.1}, "nearest_atom_to_that_site_now_A": 2.33, "C_to_that_A": 3.92, "over_the_lowest_form_eV": {"r²SCAN": 0.02}}, {"form": "C", "C": {"height_A": 0.68, "neighbours_A": {"Si": [1.8, 1.88]}, "next_atom_beyond_those_A": 2.15, "Voronoi_volume_A3": 10.9, "from_the_nearest_Si_site_A": 1.4, "Bader_charge_e": -2.53}, "emptiest_Si_site_before_it_was_emptied": {"height_A": 1.54, "neighbours_A": {"Si": [2.42, 2.61, 2.92, 2.94, 2.96], "Ti": [2.49, 2.51, 2.57, 2.62, 2.69]}, "next_atom_beyond_those_A": 3.13, "Voronoi_volume_A3": 14.0}, "nearest_atom_to_that_site_now_A": 2.12, "C_to_that_A": 4.14, "over_the_lowest_form_eV": {"r²SCAN": 0.03}}, {"form": "D", "C": {"height_A": 0.67, "neighbours_A": {"Si": [1.8, 1.88]}, "next_atom_beyond_those_A": 2.11, "Voronoi_volume_A3": 11.4, "from_the_nearest_Si_site_A": 1.44, "Bader_charge_e": -2.49}, "emptiest_Si_site_before_it_was_emptied": {"height_A": 0.45, "neighbours_A": {"Si": [2.45, 2.54, 2.56, 2.61, 2.94, 2.98], "Ti": [2.57, 2.67, 2.69, 2.73]}, "next_atom_beyond_those_A": 3.15, "Voronoi_volume_A3": 14.1}, "nearest_atom_to_that_site_now_A": 2.32, "C_to_that_A": 3.98, "over_the_lowest_form_eV": {"r²SCAN": 0.27}}, {"form": "E", "C": {"height_A": 0.7, "neighbours_A": {"Si": [1.82, 1.94], "Ti": [2.03]}, "next_atom_beyond_those_A": 2.27, "Voronoi_volume_A3": 11.8, "from_the_nearest_Si_site_A": 1.53, "Bader_charge_e": -2.38}, "emptiest_Si_site_before_it_was_emptied": {"height_A": 0.4, "neighbours_A": {"Si": [2.51, 2.68, 2.72, 2.98, 3.13], "Ti": [2.52, 2.59, 2.6, 2.62, 2.71, 2.74]}, "next_atom_beyond_those_A": 3.17, "Voronoi_volume_A3": 14.1}, "nearest_atom_to_that_site_now_A": 2.44, "C_to_that_A": 3.6, "over_the_lowest_form_eV": {"r²SCAN": 0.58}}, {"form": "F", "C": {"height_A": 0.37, "neighbours_A": {"Si": [1.91, 1.91, 1.98], "Ti": [2.19, 2.28, 2.28]}, "next_atom_beyond_those_A": 2.84, "Voronoi_volume_A3": 9.7, "from_the_nearest_Si_site_A": 1.51, "Bader_charge_e": -2.55}, "emptiest_Si_site_before_it_was_emptied": {"height_A": 1.54, "neighbours_A": {"Si": [2.42, 2.61, 2.92, 2.94, 2.96], "Ti": [2.49, 2.51, 2.57, 2.62, 2.69]}, "next_atom_beyond_those_A": 3.13, "Voronoi_volume_A3": 14.0}, "nearest_atom_to_that_site_now_A": 2.25, "C_to_that_A": 2.68, "over_the_lowest_form_eV": {"r²SCAN": 0.64}}, {"form": "G", "C": {"height_A": 0.69, "neighbours_A": {"Si": [1.8, 1.87]}, "next_atom_beyond_those_A": 2.18, "Voronoi_volume_A3": 11.1, "from_the_nearest_Si_site_A": 1.39, "Bader_charge_e": -2.53}, "emptiest_Si_site_before_it_was_emptied": {"height_A": 1.88, "neighbours_A": {"Si": [2.42, 2.5, 2.68, 2.76, 2.77, 3.02], "Ti": [2.5, 2.54, 2.7, 2.75, 2.81]}, "next_atom_beyond_those_A": 3.23, "Voronoi_volume_A3": 13.6}, "nearest_atom_to_that_site_now_A": 2.32, "C_to_that_A": 4.94, "over_the_lowest_form_eV": {"r²SCAN": 0.78}}, {"form": "H", "C": {"height_A": 0.94, "neighbours_A": {"Si": [1.97, 2.06], "Ti": [2.2, 2.31, 2.52]}, "next_atom_beyond_those_A": 2.53, "Voronoi_volume_A3": 12.2, "from_the_nearest_Si_site_A": 0.51, "Bader_charge_e": -2.13}, "emptiest_Si_site_before_it_was_emptied": {"height_A": 2.67, "neighbours_A": {"Si": [2.46, 2.5, 2.61, 2.78, 2.8], "Ti": [2.54, 2.55, 2.72, 2.74, 2.8]}, "next_atom_beyond_those_A": 3.16, "Voronoi_volume_A3": 13.7}, "nearest_atom_to_that_site_now_A": 2.4, "C_to_that_A": 2.9, "over_the_lowest_form_eV": {"r²SCAN": 1.21}}, {"form": "I", "C": {"height_A": 1.7, "neighbours_A": {"Si": [1.93, 1.93, 1.96], "Ti": [2.12, 2.16]}, "next_atom_beyond_those_A": 3.25, "Voronoi_volume_A3": 10.8, "from_the_nearest_Si_site_A": 1.63, "Bader_charge_e": -2.43}, "emptiest_Si_site_before_it_was_emptied": {"height_A": 0.92, "neighbours_A": {"Si": [2.45, 2.53, 2.54, 2.76, 2.92], "Ti": [2.51, 2.55, 2.65, 2.81]}, "next_atom_beyond_those_A": 3.17, "Voronoi_volume_A3": 14.2}, "nearest_atom_to_that_site_now_A": 1.78, "C_to_that_A": 3.72, "host_atoms_well_off_their_sites": 1, "over_the_lowest_form_eV": {"r²SCAN": 1.42}}, {"form": "J", "C": {"height_A": 0.85, "neighbours_A": {"Si": [1.93, 2.01], "Ti": [2.15, 2.3, 2.42]}, "next_atom_beyond_those_A": 2.7, "Voronoi_volume_A3": 11.6, "from_the_nearest_Si_site_A": 0.48, "Bader_charge_e": -2.13}, "emptiest_Si_site_before_it_was_emptied": {"height_A": 2.73, "neighbours_A": {"Si": [2.51, 2.52, 2.68, 2.72, 2.8, 3.08, 3.17, 3.17, 3.18], "Ti": [2.54, 2.59, 2.72, 2.75, 2.78]}, "next_atom_beyond_those_A": 4.15, "Voronoi_volume_A3": 13.8}, "nearest_atom_to_that_site_now_A": 1.72, "C_to_that_A": 2.99, "host_atoms_well_off_their_sites": 1, "over_the_lowest_form_eV": {"r²SCAN": 1.63}}, {"form": "K", "C": {"height_A": 1.97, "neighbours_A": {"Si": [1.92, 2.02], "Ti": [2.23]}, "next_atom_beyond_those_A": 2.58, "Voronoi_volume_A3": 12.5, "from_the_nearest_Si_site_A": 0.71, "Bader_charge_e": -1.99}, "emptiest_Si_site_before_it_was_emptied": {"height_A": 0.92, "neighbours_A": {"Si": [2.45, 2.53, 2.54, 2.76, 2.92], "Ti": [2.51, 2.55, 2.65, 2.81]}, "next_atom_beyond_those_A": 3.17, "Voronoi_volume_A3": 14.2}, "nearest_atom_to_that_site_now_A": 2.15, "C_to_that_A": 2.84, "over_the_lowest_form_eV": {"r²SCAN": 1.81}}], "main_hops": [{"hop": 1, "between_forms": ["F", "D"], "atoms_that_move_A": [["C", 2.35]], "C_at_the_top": {"height_A": 0.17, "neighbours_A": {"Si": [1.91, 1.93], "Ti": [1.98, 2.11]}, "next_atom_beyond_those_A": 2.71, "Voronoi_volume_A3": 12.4, "Bader_charge_e": -2.09}, "top_over_its_two_ends_eV": {"r²SCAN": [0.67, 1.05]}, "top_over_the_lowest_form_eV": {"r²SCAN": 1.32}}, {"hop": 2, "between_forms": ["one that isn't listed", "one that isn't listed"], "atoms_that_move_A": [["Si", 2.7]], "Si_at_the_top": {"height_A": 0.51, "neighbours_A": {"Si": [2.31, 2.32, 2.45], "Ti": [2.53, 2.6, 2.77]}, "next_atom_beyond_those_A": 3.06, "Voronoi_volume_A3": 16.9, "Bader_charge_e": -0.61}, "top_over_the_lowest_form_eV": {"r²SCAN": 1.35}}, {"hop": 3, "between_forms": ["one that isn't listed", "one that isn't listed"], "atoms_that_move_A": [["Si", 2.54]], "Si_at_the_top": {"height_A": 0.38, "neighbours_A": {"C": [1.85]}, "next_atom_beyond_those_A": 2.31, "Voronoi_volume_A3": 14.4, "Bader_charge_e": 0.29}, "top_over_the_lowest_form_eV": {"r²SCAN": 1.37}}, {"hop": 4, "between_forms": ["one that isn't listed", "one that isn't listed"], "atoms_that_move_A": [["Si", 2.64]], "Si_at_the_top": {"height_A": 0.38, "neighbours_A": {"C": [1.82]}, "next_atom_beyond_those_A": 2.51, "Voronoi_volume_A3": 14.0, "Bader_charge_e": 0.63}, "top_over_the_lowest_form_eV": {"r²SCAN": 1.38}}, {"hop": 5, "between_forms": ["G", "E"], "atoms_that_move_A": [["Si", 2.67]], "Si_at_the_top": {"height_A": 0.61, "neighbours_A": {"Si": [2.39], "Ti": [2.43, 2.49, 2.5, 2.56]}, "next_atom_beyond_those_A": 2.98, "Voronoi_volume_A3": 17.3, "Bader_charge_e": -0.89}, "top_over_its_two_ends_eV": {"r²SCAN": [0.64, 0.84]}, "top_over_the_lowest_form_eV": {"r²SCAN": 1.42}}, {"hop": 6, "between_forms": ["K", "I"], "atoms_that_move_A": [["C", 1.25], ["Si", 1.06]], "C_at_the_top": {"height_A": 1.98, "neighbours_A": {"Si": [1.88, 1.97]}, "next_atom_beyond_those_A": 2.34, "Voronoi_volume_A3": 12.4, "Bader_charge_e": -2.07}, "top_over_its_two_ends_eV": {"r²SCAN": [0.06, 0.46]}, "top_over_the_lowest_form_eV": {"r²SCAN": 1.88}}, {"hop": 7, "between_forms": ["J", "H"], "atoms_that_move_A": [["Si", 1.79]], "Si_at_the_top": {"height_A": 2.57, "neighbours_A": {"Si": [2.3], "C": [2.43], "Ti": [2.45, 2.53, 2.56, 2.59]}, "next_atom_beyond_those_A": 3.07, "Voronoi_volume_A3": 15.8, "Bader_charge_e": -0.64}, "top_over_its_two_ends_eV": {"r²SCAN": [0.3, 0.72]}, "top_over_the_lowest_form_eV": {"r²SCAN": 1.93}}], "lowest_route_along_[10-1]": {"hops_in_a_repeat": 17, "repeat_A": {"[10-1]": 4.88, "normal to [10-1]": 0.0}, "highest_hop": 5, "migration_barrier_eV": {"r²SCAN": 1.42, "PBEsol": 1.42, "RPBE": 1.32}}, "lowest_route_along_the_normal_to_[10-1]": {"hops_in_a_repeat": 28, "repeat_A": {"[10-1]": 6.26, "normal to [10-1]": 7.48}, "highest_hop": 7, "migration_barrier_eV": {"r²SCAN": 1.93, "PBEsol": 1.63, "RPBE": 1.77}}}], "result": {"in the perfect crystal": {"migration_barrier_eV": {"r²SCAN": 1.34, "PBEsol": 1.22, "RPBE": 1.11}}, "along [10-1]": {"migration_barrier_eV": {"r²SCAN": 1.42, "PBEsol": 1.42, "RPBE": 1.32}}, "along the normal to [10-1]": {"migration_barrier_eV": {"r²SCAN": 1.93, "PBEsol": 1.63, "RPBE": 1.77}}, "segregation_energy_eV_negative_if_bound": {"r²SCAN": -1.66, "PBEsol": -1.49, "RPBE": -1.58}, "easiest_top_over_the_lowest_state_in_the_perfect_crystal_eV": {"r²SCAN": -0.24, "PBEsol": -0.08, "RPBE": -0.26}, "easiest_direction_less_the_perfect_crystal_eV": {"r²SCAN": 0.08, "PBEsol": 0.19, "RPBE": 0.21}, "agreement": "The methods agree on the sign. In r²SCAN, PBEsol and RPBE the migration barrier is higher along the boundary. They span 0.13 eV, or 62% of the largest.", "with_the_segregation_energy_counted": {"about": "That difference plus the segregation energy is the change in the activation energy of the flux that this defect carries, while it's dilute and in equilibrium with the perfect crystal. A strongly bound one soon fills its sites, and then gains less. Another defect may carry more.", "easiest_direction_less_the_perfect_crystal_eV": {"r²SCAN": -1.58, "PBEsol": -1.3, "RPBE": -1.37}, "agreement": "The methods agree on the sign. In r²SCAN, PBEsol and RPBE that flux has a lower activation energy along the boundary. They span 0.28 eV, or 18% of the largest."}, "log10_rates": {"about": "The common logarithm of (kT/h) exp(−E/kT), per second, with that migration barrier as E. The prefactor is assumed, and entropies and correlation are left out, so it may be off by a few powers of ten. It's for a defect that is already there.", "at_100_C": {"easiest direction": {"r²SCAN": -6.3, "PBEsol": -6.3, "RPBE": -4.9, "spread": 1.4}, "perfect crystal": {"r²SCAN": -5.2, "PBEsol": -3.6, "RPBE": -2.1, "spread": 3.1}}, "at_400_C": {"easiest direction": {"r²SCAN": 2.5, "PBEsol": 2.5, "RPBE": 3.3, "spread": 0.8}, "perfect crystal": {"r²SCAN": 3.1, "PBEsol": 4.0, "RPBE": 4.8, "spread": 1.7}}}}, "structures": {"of": "C in place of Si, with one Si vacancy, at the boundary, relaxed in r²SCAN", "cell_A": [[6.2638, 7.4844, 0.0], [-3.5063, 7.4844, 0.0], [0.0, 0.0, 27.4326]], "boundary_at_z_A": 13.72, "symbols": "Ti Ti Ti Ti Ti Ti Ti Ti Si Si Si Si Si Si Si Si Si Si Si Si Si Si Si Si Ti Ti Ti Ti Ti Ti Ti Ti Ti Ti Ti Ti Ti Ti Ti Ti Ti Ti Ti Ti Ti Ti Ti Ti Ti Ti Ti Ti Ti Ti Ti Ti Ti Ti Ti Ti Ti Ti Ti Ti Si Si Si Si Si Si Si Si Si Si Si Si Si Si Si Si Si Si Si Si Si Si Si Si Si Si Si Si Si Si Si Si Si Si Si Si Si Si Si Si Si Si Si Si Si Si Si Si Si Si Si Si Si Si Si Si Si Si Si Si Si Si Si Si Si Si Si Si Si Si Si Si Si Si Si Si Si Si C", "lowest_form_A": [[1.4, 2.96, 0.41], [2.74, 5.87, 0.96], [4.99, 6.91, 25.63], [3.79, 4.06, 26.09], [2.78, 10.45, 0.41], [4.12, 13.36, 0.96], [6.37, 14.4, 25.63], [5.17, 11.55, 26.09], [5.22, 5.35, 0.4], [2.6, 0.58, 0.45], [0.2, 0.77, 0.92], [3.83, 3.39, 1.12], [1.33, 4.38, 25.55], [2.51, 1.89, 25.68], [2.54, 6.44, 25.9], [4.92, 1.69, 26.01], [6.6, 12.84, 0.4], [3.98, 8.06, 0.45], [1.58, 8.26, 0.92], [5.21, 10.88, 1.12], [2.71, 11.86, 25.55], [3.89, 9.37, 25.68], [3.92, 13.92, 25.9], [6.3, 9.17, 26.01], [5.12, 6.97, 2.62], [5.01, 2.37, 3.24], [2.56, 3.51, 5.0], [3.83, 6.38, 5.55], [0.0, 0.02, 7.28], [1.26, 2.89, 7.85], [3.71, 4.03, 9.56], [4.97, 6.86, 10.14], [1.02, 0.72, 12.16], [2.34, 3.42, 12.42], [4.92, 4.5, 14.15], [3.69, 1.67, 14.66], [1.18, 0.5, 16.37], [1.29, 5.14, 16.93], [3.71, 3.97, 18.69], [2.45, 1.11, 19.24], [6.24, 7.46, 20.97], [4.98, 4.6, 21.54], [2.52, 3.46, 23.24], [1.24, 0.6, 23.86], [6.5, 14.46, 2.63], [6.39, 9.86, 3.24], [3.94, 11.0, 4.99], [5.21, 13.86, 5.54], [1.38, 7.51, 7.28], [2.66, 10.37, 7.88], [5.06, 11.49, 9.5], [6.34, 14.39, 10.16], [2.5, 8.03, 11.95], [3.82, 10.94, 12.39], [6.28, 11.93, 14.08], [5.12, 9.17, 14.57], [2.56, 8.0, 16.36], [2.68, 12.64, 16.9], [5.1, 11.46, 18.68], [3.83, 8.6, 19.25], [7.62, 14.95, 20.98], [6.36, 12.08, 21.54], [3.9, 10.94, 23.24], [2.62, 8.09, 23.86], [2.56, 1.95, 2.67], [1.44, 4.5, 2.73], [3.87, 4.83, 3.24], [2.67, 7.37, 3.31], [1.39, 5.99, 4.97], [3.74, 1.04, 5.03], [1.29, 1.36, 5.52], [5.01, 3.9, 5.59], [3.72, 2.49, 7.24], [2.55, 5.03, 7.31], [4.98, 5.37, 7.82], [2.44, 0.42, 7.89], [2.54, 6.55, 9.55], [4.87, 1.56, 9.63], [2.38, 1.89, 10.11], [1.29, 4.48, 10.07], [4.86, 3.07, 11.91], [3.7, 5.61, 12.01], [3.53, 1.0, 12.22], [1.27, 5.79, 12.27], [3.73, 7.0, 14.14], [6.1, 6.76, 14.55], [2.46, 4.03, 14.88], [3.72, 5.56, 16.29], [4.89, 3.02, 16.44], [2.45, 2.63, 16.9], [3.63, 0.14, 17.01], [4.89, 1.5, 18.67], [2.55, 6.46, 18.71], [4.99, 6.12, 19.2], [1.27, 3.59, 19.27], [2.54, 4.99, 20.92], [3.7, 2.45, 21.01], [1.26, 2.11, 21.5], [3.8, 7.07, 21.57], [3.68, 0.98, 23.24], [1.37, 5.95, 23.27], [3.82, 5.59, 23.77], [4.96, 3.07, 23.83], [3.94, 9.43, 2.67], [2.81, 11.98, 2.73], [5.24, 12.31, 3.24], [4.05, 14.85, 3.3], [2.76, 13.47, 4.96], [5.12, 8.52, 5.01], [2.67, 8.85, 5.53], [6.38, 11.38, 5.58], [5.09, 9.97, 7.22], [3.91, 12.52, 7.29], [6.36, 12.87, 7.79], [3.83, 7.91, 7.89], [3.91, 13.98, 9.52], [6.23, 8.98, 9.6], [3.83, 9.31, 10.19], [2.64, 11.9, 10.17], [6.21, 10.65, 11.51], [5.06, 13.15, 12.01], [2.64, 13.32, 12.28], [2.6, 9.52, 14.14], [5.13, 14.47, 14.21], [7.52, 14.23, 14.57], [3.86, 11.58, 14.84], [5.13, 13.04, 16.34], [6.28, 10.45, 16.43], [3.83, 10.14, 16.93], [5.0, 7.62, 17.0], [6.27, 8.99, 18.66], [3.92, 13.94, 18.71], [6.37, 13.6, 19.21], [2.65, 11.08, 19.27], [3.92, 12.48, 20.92], [5.08, 9.94, 21.0], [2.64, 9.6, 21.5], [5.18, 14.56, 21.57], [5.06, 8.46, 23.24], [2.75, 13.43, 23.27], [5.2, 13.07, 23.77], [6.34, 10.56, 23.83], [0.2, 2.46, 13.17]], "top_of_the_easiest_route_A": [[1.4, 2.96, 0.41], [2.74, 5.87, 0.96], [4.99, 6.91, 25.63], [3.79, 4.06, 26.09], [2.78, 10.45, 0.41], [4.12, 13.36, 0.96], [6.37, 14.4, 25.63], [5.17, 11.55, 26.09], [5.22, 5.35, 0.4], [2.6, 0.58, 0.45], [0.2, 0.77, 0.92], [3.83, 3.39, 1.12], [1.33, 4.38, 25.55], [2.51, 1.89, 25.68], [2.54, 6.44, 25.9], [4.92, 1.69, 26.01], [6.6, 12.84, 0.4], [3.98, 8.06, 0.45], [1.58, 8.26, 0.92], [5.21, 10.88, 1.12], [2.71, 11.86, 25.55], [3.89, 9.37, 25.68], [3.92, 13.92, 25.9], [6.3, 9.17, 26.01], [5.14, 6.97, 2.63], [5.04, 2.37, 3.23], [2.62, 3.51, 4.99], [3.89, 6.38, 5.53], [0.09, 0.03, 7.26], [1.36, 2.89, 7.87], [3.82, 4.0, 9.51], [5.08, 6.89, 10.14], [1.3, 0.46, 11.9], [2.62, 3.37, 12.36], [4.81, 4.48, 14.09], [3.48, 1.64, 14.7], [1.06, 0.49, 16.38], [1.19, 5.13, 16.93], [3.63, 3.97, 18.69], [2.37, 1.11, 19.25], [6.18, 7.46, 20.98], [4.92, 4.59, 21.55], [2.49, 3.46, 23.24], [1.21, 0.6, 23.87], [6.52, 14.46, 2.63], [6.42, 9.86, 3.23], [4.0, 11.0, 4.99], [5.26, 13.86, 5.53], [1.46, 7.51, 7.27], [2.74, 10.38, 7.84], [5.2, 11.53, 9.53], [6.45, 14.33, 10.13], [2.58, 8.08, 11.92], [3.94, 10.9, 12.41], [6.17, 12.04, 14.19], [4.82, 9.11, 14.68], [2.46, 8.01, 16.34], [2.57, 12.62, 16.96], [5.01, 11.45, 18.71], [3.74, 8.59, 19.26], [7.56, 14.95, 20.98], [6.3, 12.08, 21.55], [3.87, 10.94, 23.24], [2.59, 8.09, 23.87], [2.59, 1.95, 2.67], [1.46, 4.5, 2.74], [3.9, 4.83, 3.23], [2.7, 7.37, 3.29], [1.44, 5.98, 4.96], [3.8, 1.03, 5.01], [1.35, 1.38, 5.51], [5.06, 3.89, 5.56], [3.79, 2.5, 7.21], [2.62, 5.04, 7.28], [5.06, 5.39, 7.77], [2.53, 0.44, 7.86], [2.64, 6.49, 9.52], [4.97, 1.49, 9.59], [2.53, 1.84, 10.14], [1.4, 4.45, 10.13], [3.75, 5.6, 11.92], [5.06, 3.08, 11.5], [1.32, 5.77, 12.31], [3.62, 6.9, 14.14], [6.03, 6.74, 14.58], [2.34, 4.03, 14.86], [3.64, 5.52, 16.32], [4.78, 3.01, 16.46], [2.32, 2.63, 16.92], [3.52, 0.13, 17.03], [4.81, 1.5, 18.68], [2.46, 6.46, 18.72], [4.9, 6.12, 19.22], [1.19, 3.59, 19.28], [2.48, 4.99, 20.92], [3.64, 2.45, 21.01], [1.21, 2.11, 21.52], [3.74, 7.07, 21.58], [3.65, 0.98, 23.25], [1.34, 5.95, 23.27], [3.79, 5.59, 23.78], [4.93, 3.07, 23.84], [3.97, 9.43, 2.67], [2.84, 11.98, 2.73], [5.28, 12.31, 3.23], [4.08, 14.85, 3.29], [2.82, 13.47, 4.96], [5.18, 8.52, 5.02], [2.73, 8.85, 5.51], [6.44, 11.38, 5.57], [5.18, 9.98, 7.23], [4.0, 12.52, 7.28], [6.45, 12.86, 7.79], [3.91, 7.9, 7.87], [4.03, 14.04, 9.5], [6.35, 9.03, 9.61], [3.93, 9.4, 10.11], [2.79, 11.99, 10.03], [6.68, 9.93, 13.11], [5.18, 13.05, 11.96], [5.08, 8.41, 12.2], [2.7, 13.23, 12.28], [2.4, 9.57, 14.24], [5.02, 14.44, 14.15], [7.41, 14.2, 14.64], [3.73, 11.6, 14.86], [5.01, 13.06, 16.37], [6.17, 10.45, 16.41], [3.72, 10.15, 16.95], [4.9, 7.6, 17.02], [6.18, 8.99, 18.67], [3.84, 13.93, 18.74], [6.28, 13.6, 19.22], [2.57, 11.08, 19.29], [3.86, 12.48, 20.93], [5.02, 9.94, 21.01], [2.59, 9.59, 21.52], [5.12, 14.56, 21.58], [5.03, 8.46, 23.25], [2.72, 13.43, 23.28], [5.17, 13.08, 23.77], [6.31, 10.56, 23.84], [4.44, 2.26, 13.01]]}, "run_times": ["search for forms and paths on the learned potential PET-MAD (143 atoms): 6,765 s on 16 vCPUs (AMD EPYC).", "r²SCAN relaxations of forms, paths and saddles in the DFT code, 20 runs (143 atoms): 19 to 160 s each on one H100.", "force constants on the learned potential PET-MAD, from which DFT's optimiser starts, 16 runs (143 atoms): 46 to 376 s each on 8 vCPUs (AMD EPYC, Intel Xeon).", "search for forms and paths on the learned potential PET-MAD, 19 runs (95 to 143 atoms): 2 to 2,366 s each on 8 vCPUs (AMD EPYC, Intel Xeon).", "r²SCAN single point, with a search for lower electronic states, in the DFT code, 19 runs (143 to 144 atoms): 30 to 46 s each on one H100.", "PBEsol stresses of the perfect crystal, for its lattice, in the DFT code (6 atoms): 76 s on 16 vCPUs (AMD EPYC).", "PBEsol single point, with a search for lower electronic states, in the DFT code, 7 runs (143 to 144 atoms): 19 to 27 s each on one H100.", "RPBE stresses of the perfect crystal, for its lattice, in the DFT code (6 atoms): 59 s on 16 vCPUs (AMD EPYC).", "RPBE single point, with a search for lower electronic states, in the DFT code, 7 runs (143 to 144 atoms): 20 to 36 s each on one H100.", "r²SCAN relaxations of forms, paths and saddles in the DFT code, 15 runs (95 atoms): 144 to 626 s each on 8 vCPUs (AMD EPYC, AMD EPYC 9755, Intel Xeon, Intel Xeon 6975P-C).", "r²SCAN single point, with a search for lower electronic states, in the DFT code, 5 runs (95 to 96 atoms): 285 to 749 s each on 8 vCPUs (AMD EPYC, AMD EPYC 9755, Intel Xeon).", "PBEsol single point, with a search for lower electronic states, in the DFT code, 3 runs (95 to 96 atoms): 144 to 539 s each on 8 vCPUs (AMD EPYC, Intel Xeon).", "RPBE single point, with a search for lower electronic states, in the DFT code, 3 runs (95 to 96 atoms): 127 to 290 s each on 8 vCPUs (AMD EPYC, Intel Xeon)."]}